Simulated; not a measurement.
{"formula": "PrSCl", "space_group": "P2_1/c", "property": "orbital make-up of the electronic states", "method": {"name": "r²SCAN+rVV10, with Löwdin's projections of the states", "program": "our DFT code", "known_error": "In our tests on 61 crystals, our DFT code and VASP agreed within 0.05 eV on a centre and 1 point on a share nine times in ten, but another choice of orbitals often changes a share by 10 to 60% of itself, and typically moves a centre by 0.1 eV, or by 0.3 for an early metal's d and 0.7 for a metal's p."}, "notes": ["Our DFT code projects the states on free atoms' orbitals, made orthogonal by Löwdin's method, and our own script averages over energy, so counts and shares are approximate.", "A shell's centre is the mean energy of the middle 80% of its filled states, over all its element's atoms, and its marks are the means around their 10% and 90% points. Its count includes its share of the bonds, so a formally empty shell has one too.", "Energies are from the valence-band top, and states are counted down to −17 eV. A shell may have gaps between its marks, so its centre is a mean and needn't be a level. Weight in a distant band can pull a mark far out, and the centre too.", "The shares of the highest filled and the lowest empty state are means over any states that are degenerate with them. Those within 0.3 eV can differ, since a flatter band nearby can outweigh that state.", "The rest of the states lies in shells that aren't named, such as most elements' outer s, or in no orbital, as between the atoms. Most metals' empty p shells aren't projected on, so their neighbours' counts and shares take in part of that weight.", "The d shell of Pr is wide enough to take in part of the neighbours' states, so its weight in the filled states can be too high.", "The remaining notes are on the crystal's structure and ground state.", "Pr is calculated as trivalent, with its 4f electrons held in the core, so their moment and levels are left out. Its PAW file is pslibrary's, regenerated with an added f projector that was set by agreement with VASP.", "The gap in r²SCAN+rVV10 is usually too narrow, but the 4f levels that are left out, above all Pr's and Tb's, can really lie inside a wide gap, and make the real one narrower still."], "values": {"filled_shells": {"Pr 5d": {"electrons_per_atom": 1.7, "centre_eV": null, "lower_mark_eV": null, "upper_mark_eV": -0.9}, "S 3p": {"electrons_per_atom": 4.7, "centre_eV": -1.36, "lower_mark_eV": -2.7, "upper_mark_eV": -0.4}, "Cl 3p": {"electrons_per_atom": 5.5, "centre_eV": -2.95, "lower_mark_eV": -3.8, "upper_mark_eV": -1.7}}, "shares_within_0.3_eV_of_the_valence_band_top_percent": {"S 3p": 86, "Pr 5d": 9, "Cl 3p": 3, "the rest": 3}, "shares_within_0.3_eV_of_the_conduction_band_bottom_percent": {"Pr 5d": 86, "S 3p": 5, "Cl 3p": 3, "the rest": 7}, "shares_of_the_highest_filled_state_percent": {"S 3p": 87, "Pr 5d": 9, "Cl 3p": 2, "the rest": 2}, "shares_of_the_lowest_empty_state_percent": {"Pr 5d": 87, "S 3p": 5, "the rest": 7}}, "structure": {"cell": {"a": 6.88, "b": 6.972, "c": 7.02, "beta": 100.58}, "sites": [["Pr", "4e", 0.1906, 0.0426, 0.2915], ["S", "4e", 0.0613, 0.743, 0.5114], ["Cl", "4e", 0.432, 0.1525, 0.6733]], "relaxed_in": "r²SCAN+rVV10", "starting_structure": "a guess, made by putting other elements into another crystal's structure, and relaxing or resizing it with learned potentials"}, "ground_state": {"method": "r²SCAN+rVV10", "program": "our DFT code", "energy_above_hull_meV_per_atom": 14, "magnetic_order_without_4f_moments": "none"}, "notes_on_the_results": {"notes": ["Part of Pr 5d lies far down, among the s bands, which pull its lower mark down to −11.3 eV, and can pull its centre too, which comes out at −3.13 eV, so neither is given as a value."]}, "run_times": {"this_property": ["Our DFT code, r²SCAN+rVV10 single point with density of states (12 atoms, 4×4×4 k-mesh, 8×8×8 k-mesh for the density of states): 55 s on 16 vCPUs (Intel Xeon)."]}}